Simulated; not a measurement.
{"formula": "Fr2RbCmCl6", "space_group": "Fm-3m", "property": "orbital make-up of the electronic states", "method": {"name": "r²SCAN+rVV10, with Löwdin's projections of the states", "program": "our DFT code", "known_error": "In our tests on 61 crystals, our DFT code and VASP agreed within 0.05 eV on a centre and 1 point on a share nine times in ten, but another choice of orbitals often changes a share by 10 to 60% of itself, and typically moves a centre by 0.1 eV, or by 0.3 for an early metal's d and 0.7 for a metal's p."}, "notes": ["Our DFT code projects the states on free atoms' orbitals, made orthogonal by Löwdin's method, and our own script averages over energy, so counts and shares are approximate.", "A shell's centre is the mean energy of the middle 80% of its filled states, over all its element's atoms, and its marks are the means around their 10% and 90% points. Its count includes its share of the bonds, so a formally empty shell has one too.", "Energies are from the valence-band top, and states are counted down to −12 eV, or −17 for Rb 4p, Cm 6d and Cl 3p. A shell may have gaps between its marks, so its centre is a mean and needn't be a level. Weight in a distant band can pull a mark far out, and the centre too.", "In reality the 5f states of Cm are much changed by spin–orbit coupling and by correlation, which are left out, so their figures are only a rough guide.", "The shares of the highest filled and the lowest empty state are means over any states that are degenerate with them. Those within 0.3 eV can differ, since a flatter band nearby can outweigh that state.", "The rest of the states lies in shells that aren't named, such as most elements' outer s, or in no orbital, as between the atoms. Most metals' empty p shells aren't projected on, so their neighbours' counts and shares take in part of that weight.", "The d shell of Cm is wide enough to take in part of the neighbours' states, so its weight in the filled states can be too high.", "These states are calculated without spin–orbit coupling, which would split Rb 4p.", "The remaining notes are on the crystal's structure and ground state.", "Nearly all the compounds of Cm and Fr from which the hull is built are copies of like elements' compounds, so a missing competing phase is likelier than usual.", "The gap of a halide in r²SCAN+rVV10 is typically 25 to 35% too narrow, by our tests.", "With spin–orbit coupling a gap in r²SCAN+rVV10 is usually too narrow, so it needn't be nearer the real one than the gap without.", "r²SCAN+rVV10 can choose the wrong magnetic order, or give one to a crystal that really has none."], "caution": "The crystal's structure or ground state is in some doubt; see the notes after the results.", "values": {"filled_shells": {"Rb 4p": {"electrons_per_atom": 6.0, "centre_eV": -8.52, "lower_mark_eV": -8.6, "upper_mark_eV": -8.4}, "Cm 6d": {"electrons_per_atom": 1.8, "centre_eV": null, "lower_mark_eV": null, "upper_mark_eV": -1.8}, "Cm 5f": {"electrons_per_atom": 7.1, "centre_eV": -0.98, "lower_mark_eV": -1.9, "upper_mark_eV": -0.1}, "Cl 3p": {"electrons_per_atom": 5.6, "centre_eV": -1.44, "lower_mark_eV": -2.2, "upper_mark_eV": -0.7}}, "shares_within_0.3_eV_of_the_valence_band_top_percent": {"Cm 5f": 50, "Cl 3p": 48, "the rest": 2}, "shares_within_0.3_eV_of_the_conduction_band_bottom_percent": {"Cm 5f": 97, "Cl 3p": 1, "the rest": 2}, "shares_of_the_highest_filled_state_percent": {"Cl 3p": 55, "Cm 5f": 44, "the rest": 1}, "shares_of_the_lowest_empty_state_percent": {"Cm 5f": 98, "the rest": 2}, "other_spins_edge_below_the_valence_band_top_eV": 0.69, "other_spins_edge_above_the_conduction_band_bottom_eV": 0.51, "top_and_bottom_have_opposite_spins": true}, "structure": {"cell": {"a": 11.461}, "sites": [["Fr", "8c", 0.25, 0.25, 0.25], ["Rb", "4a", 0, 0, 0], ["Cm", "4b", 0.5, 0.5, 0.5], ["Cl", "24e", 0.2661, 0, 0]], "relaxed_in": "r²SCAN+rVV10", "starting_structure": "a guess, made by putting other elements into another crystal's structure, with its cell estimated from like compounds, by learned potentials and a fit to DFT's volumes"}, "ground_state": {"method": "r²SCAN+rVV10", "program": "our DFT code", "energy_above_hull_meV_per_atom": 35, "magnetic_order": "ferromagnetic", "kind_of_order_is_decided_in_this_method": false}, "notes_on_the_results": {"notes": ["Part of Cm 6d lies far down, among the s bands, which pull its lower mark down to −13.7 eV, and can pull its centre too, which comes out at −4.13 eV, so neither is given as a value.", "The highest energy at which Rb 4p holds most of the states is −8.48 eV, and the next band begins 2.70 eV above that.", "The remaining notes are on the crystal's structure and ground state.", "The magnetic order is undecided, since the lowest states are too close to rank with confidence. The spins lie 8.1 Å or more apart and hardly couple, so they would be paramagnetic at all but the lowest temperatures.", "The gap depends on the order: in r²SCAN+rVV10 and on the same k-points, another state, with opposed spins and no net moment, has a gap that is 0.06 eV wider."]}, "run_times": {"this_property": ["Our DFT code, r²SCAN+rVV10 single point with density of states (10 atoms, 4×4×4 k-mesh, 9×9×9 k-mesh for the density of states, spin-polarised): 34 s on 16 vCPUs (Intel Xeon)."]}}